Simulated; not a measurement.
{"formula": "Nb4GaSb2", "space_group": "I4/mcm", "property": "orbital make-up of the electronic states", "method": {"name": "r²SCAN, with Löwdin's projections of the states", "program": "our DFT code", "known_error": "In our tests on 61 crystals, our DFT code and VASP agreed within 0.05 eV on a centre and 1 point on a share nine times in ten, but another choice of orbitals often changes a share by 10 to 60% of itself, and typically moves a centre by 0.1 eV, or by 0.3 for an early metal's d and 0.7 for a metal's p."}, "notes": ["Our DFT code projects the states on free atoms' orbitals, made orthogonal by Löwdin's method, and our own script averages over energy, so counts and shares are approximate.", "A shell's centre is the mean energy of the middle 80% of its filled states, over all its element's atoms, and its marks are the means around their 10% and 90% points. Its count includes its share of the bonds, so a formally empty shell has one too.", "Energies are from the Fermi level, and states are counted down to −17 eV. A shell may have gaps between its marks, so its centre is a mean and needn't be a level. Weight in a distant band can pull a mark far out, and the centre too.", "Densities of states are of both spins, and are converged to about 5%, except beside narrow peaks and in dips. Those at the Fermi level are averaged over about 0.1 eV, so beside a steep edge they take in its tail.", "The rest of the states lies in shells that aren't named, such as most elements' outer s, or in no orbital, as between the atoms. Most metals' empty p shells aren't projected on, so their neighbours' counts and shares take in part of that weight.", "These states are calculated without spin–orbit coupling, which would split Sb 5p."], "structure": {"cell": {"a": 10.478, "c": 4.986}, "sites": [["Nb", "16k", 0.0862, 0.2102, 0], ["Ga", "4a", 0, 0, 0.25], ["Sb", "8h", 0.1432, 0.6432, 0]], "relaxed_in": "r²SCAN", "starting_structure": "a guess, made by putting other elements into another crystal's structure, and relaxing or resizing it with learned potentials"}, "values": {"filled_shells": {"Nb 4d": {"electrons_per_atom": 4.4, "centre_eV": -2.22, "lower_mark_eV": -5.6, "upper_mark_eV": -0.6}, "Ga 4s": {"electrons_per_atom": 0.9, "centre_eV": -7.66, "lower_mark_eV": -9.3, "upper_mark_eV": -3.3}, "Ga 4p": {"electrons_per_atom": 2.2, "centre_eV": -3.56, "lower_mark_eV": null, "upper_mark_eV": -1.8}, "Sb 5s": {"electrons_per_atom": 1.5, "centre_eV": -10.12, "lower_mark_eV": -10.9, "upper_mark_eV": -6.8}, "Sb 5p": {"electrons_per_atom": 3.4, "centre_eV": -3.48, "lower_mark_eV": -5.2, "upper_mark_eV": -1.4}}, "states_at_the_fermi_level_per_eV_per_atom": 0.33, "mean_states_per_eV_per_atom_in_ranges_from_the_fermi_level": {"−1.5 to 0 eV": 0.75, "−0.3 to 0 eV": 0.39, "0 to 0.3 eV": 0.36, "0 to 1.5 eV": 0.61}, "shares_at_the_fermi_level_percent": {"Nb 4d": 81, "Sb 5p": 11, "Ga 4p": 2, "Sb 5s": 1, "the rest": 6}, "states_at_the_fermi_level_per_eV_per_atom_of_its_element": {"Nb 4d": 0.47, "Ga 4s": 0.004, "Ga 4p": 0.037, "Sb 5s": 0.009, "Sb 5p": 0.13}}, "ground_state": {"method": "r²SCAN", "program": "our DFT code", "energy_above_hull_meV_per_atom": 0, "magnetic_order": "none"}, "notes_on_the_results": {"notes": ["Part of Ga 4p lies far down, among the s bands, which pull its lower mark down to −7.5 eV, so that isn't given as a value.", "Within 1.5 eV of the Fermi level the density of states, per eV and atom and averaged over about 0.1 eV, is highest (1.23) at −1.40 eV. It stays above half of that from −2.98 to −0.53 eV, which reaches beyond those 1.5 eV. Within 1.5 eV of the Fermi level it is lowest (0.29) at +0.10 eV."]}, "run_times": {"this_property": ["Our DFT code, r²SCAN single point with density of states (14 atoms, 8×8×8 k-mesh, 15×15×15 k-mesh for the density of states): 67 s on 16 vCPUs (AMD EPYC)."]}}